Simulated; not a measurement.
{"formula": "Y2PtGa10", "space_group": "I4/mmm", "property": "orbital make-up of the electronic states", "method": {"name": "r²SCAN, with Löwdin's projections of the states", "program": "our DFT code", "known_error": "In our tests on 61 crystals, our DFT code and VASP agreed within 0.05 eV on a centre and 1 point on a share nine times in ten, but another choice of orbitals often changes a share by 10 to 60% of itself, and typically moves a centre by 0.1 eV, or by 0.3 for an early metal's d and 0.7 for a metal's p."}, "notes": ["Our DFT code projects the states on free atoms' orbitals, made orthogonal by Löwdin's method, and our own script averages over energy, so counts and shares are approximate.", "A shell's centre is the mean energy of the middle 80% of its filled states, over all its element's atoms, and its marks are the means around their 10% and 90% points. Its count includes its share of the bonds, so a formally empty shell has one too.", "Energies are from the Fermi level, and states are counted down to −12 eV, or −17 for Y 4d, Ga 4s and Ga 4p. A shell may have gaps between its marks, so its centre is a mean and needn't be a level. Weight in a distant band can pull a mark far out, and the centre too.", "Densities of states are of both spins, and are converged to about 5%, except beside narrow peaks and in dips. Those at the Fermi level are averaged over about 0.1 eV, so beside a steep edge they take in its tail.", "The rest of the states lies in shells that aren't named, such as most elements' outer s, or in no orbital, as between the atoms. Most metals' empty p shells aren't projected on, so their neighbours' counts and shares take in part of that weight.", "The d shell of Y is wide enough to take in part of the neighbours' states, so its weight in the filled states and at the Fermi level can be too high.", "These states are calculated without spin–orbit coupling, which would split Pt 5d."], "values": {"filled_shells": {"Y 4d": {"electrons_per_atom": 2.0, "centre_eV": -2.96, "lower_mark_eV": -7.8, "upper_mark_eV": -0.7}, "Pt 5d": {"electrons_per_atom": 8.9, "centre_eV": -4.57, "lower_mark_eV": -6.5, "upper_mark_eV": -2.6}, "Ga 4s": {"electrons_per_atom": 1.0, "centre_eV": -7.26, "lower_mark_eV": -10.7, "upper_mark_eV": -2.3}, "Ga 4p": {"electrons_per_atom": 2.2, "centre_eV": -4.16, "lower_mark_eV": -9.1, "upper_mark_eV": -1.1}}, "states_at_the_fermi_level_per_eV_per_atom": 0.21, "mean_states_per_eV_per_atom_in_ranges_from_the_fermi_level": {"−1.5 to 0 eV": 0.28, "−0.3 to 0 eV": 0.18, "0 to 0.3 eV": 0.21, "0 to 1.5 eV": 0.47}, "shares_at_the_fermi_level_percent": {"Ga 4p": 48, "Ga 4s": 24, "Y 4d": 20, "Pt 5d": 3, "the rest": 5}, "states_at_the_fermi_level_per_eV_per_atom_of_its_element": {"Y 4d": 0.27, "Pt 5d": 0.074, "Ga 4s": 0.064, "Ga 4p": 0.13}}, "structure": {"cell": {"a": 4.319, "c": 26.267}, "sites": [["Y", "4e", 0, 0, 0.1398], ["Pt", "2a", 0, 0, 0], ["Ga", "4d", 0, 0.5, 0.25], ["Ga", "4e", 0, 0, 0.3032], ["Ga", "4e", 0, 0, 0.3939], ["Ga", "8g", 0, 0.5, 0.0519]], "relaxed_in": "r²SCAN", "starting_structure": "a guess, made by putting other elements into a known structure and scaling its cell"}, "ground_state": {"method": "r²SCAN", "program": "our DFT code", "energy_above_hull_meV_per_atom": 33, "magnetic_order": "none"}, "notes_on_the_results": {"notes": ["Within 1.5 eV of the Fermi level the density of states, per eV and atom and averaged over about 0.1 eV, is highest (0.75) at +1.15 eV. Within 1.5 eV of the Fermi level it is lowest (0.18) at −0.10 eV."]}, "run_times": {"this_property": ["Our DFT code, r²SCAN single point with density of states (13 atoms, 8×8×8 k-mesh, 16×16×16 k-mesh for the density of states): 70 s on 16 vCPUs (Intel Xeon)."]}}